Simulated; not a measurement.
{"material": "P-3m1 Rb₂PtC₂(10-10) on Pnma InSbS₃(001)", "family": "junctions of semiconductors and insulators", "design": {"substrate": "InSbS3", "film": "Rb2PtC2", "fit": 1}, "method": "One abrupt interface between two stoichiometric slabs in vacuum, at 0 K, with the film strained to the substrate. Indices are on the axes of each space group's standard setting. Each crystal was relaxed beforehand in r²SCAN+rVV10 in VASP. The learned potential PET-MAD ranked its faces and endings, and with D3 chose the arrangement, and but for magnetic metals and some other magnets set the film's thinning and inner displacements and each slab's far face, which DFT holds as they are. r²SCAN+rVV10 in our DFT code (PAW, 480 eV, dipole correction) relaxed up to 6 Å on each side of the interface, and the same atoms of each slab alone, for up to three pairs of endings. The values are those of the pair with the highest work of separation less the cost of its two cuts, which is the potential's less what the bare slabs gain in DFT. Band edges are those of the unstrained bulk crystals in HSE06, plus any spin–orbit shift from r²SCAN in VASP, lined up by the atoms' potentials in each slab's middle, and followed to the interface along any field there.", "check_against_measurements": {"summary": "The valence offsets were compared with published measurements on 103 pairs, whatever face was measured, and the conduction offsets on 40, many of them derived from measured gaps. They were 0.91 and 0.93 eV off (root mean square). Half of the valence offsets were within 0.38 eV, but 19 missed by over 1 eV, and the worst by 3.9 eV. Sorted afterwards, those with a face that is said to be made neutral by a partly filled plane, or with a warning of a field, did no better than predicting no change, and those with a gap of over 6 eV were about 1.2 eV off. The work and the dipole are unchecked. About a fifth of the library was added after this comparison: most of its magnets, ordered alloys and semimetals, every crystal of over 24 atoms, and those with Pr, Nd or a noble gas.", "properties": {"valence offset": {"bar": "missed, with a mean error in a change of 0.92 eV, against a bar of 0.35 and 1.76 for predicting no change", "least_change_taken_as_resolved": "0.95 eV"}, "conduction offset": {"bar": "missed, with a mean error in a change of 0.70 eV, against a bar of 0.35 and 1.42 for predicting no change", "least_change_taken_as_resolved": "0.95 eV"}}}, "warnings": ["Nothing tests how far the two crystals would react in time, or whether this interface could be grown. Other faces, endings or oxygen contents can give very different values."], "caution": "Some of these results are doubtful; see the notes after them.", "substrate": {"formula": "InSbS3", "space_group": "Pnma", "lattice_lengths_A": [9.315, 3.827, 13.332], "face": "(001)", "cells_in_the_ending": 1, "outer_planes_before_relaxing": "S, Sb at 0.8 Å, S at 1.2 Å, In at 2.2 Å", "on_the_relaxed_bare_face": "each element's outermost atom lies at a depth of 0.0 Å for S, 0.9 Å for Sb and 2.0 Å for In", "hse06_gap_eV": 2.15, "r2scan_rvv10_gap_without_spin_orbit_coupling_eV": 1.7, "spin_orbit_coupling_included": true, "bare_ionisation_energy_eV": 6.54, "bare_electron_affinity_eV": 4.39}, "film": {"formula": "Rb2PtC2", "space_group": "P-3m1", "lattice_lengths_A": [5.352, 5.352, 5.191], "face": "(10-10)", "cells_in_the_ending": 1, "outer_planes_before_relaxing": "Rb, PtC₂ at 1.5 Å", "on_the_relaxed_bare_face": "each element's outermost atom lies at a depth of 0.0 Å for Rb, 1.4 Å for C and 1.4 Å for Pt", "note": "The lattice lengths are the unstrained crystal's, and the bare levels the strained film's.", "hse06_gap_eV": 1.49, "r2scan_rvv10_gap_without_spin_orbit_coupling_eV": 1.19, "spin_orbit_coupling_included": true, "bare_ionisation_energy_eV": 2.02, "bare_electron_affinity_eV": 0.53}, "fit": "5 cells of Rb₂PtC₂(10-10) on 4 of InSbS₃(001), with [1-213] along [010], in 142.6 Å² and 245 atoms; the film is strained by +3.4% and −0.7% in the plane and −0.1% along its normal", "values": {"valence_offset_eV": 2.41, "conduction_offset_eV": 1.74, "work_of_separation_J_per_m2": 0.28, "shortest_distance_across_A": 3.33, "interface_dipole_eV": -2.12, "alignment": "a broken gap (type III), with the lower conduction edge in InSbS₃ and the higher valence edge in Rb₂PtC₂"}, "standard_errors": {"valence_offset_eV": 0.2, "conduction_offset_eV": 0.2, "interface_dipole_eV": 0.2}, "definitions": {"valence_offset_eV": "The film's valence edge less the substrate's.", "conduction_offset_eV": "The film's conduction edge less the substrate's.", "work_of_separation_J_per_m2": "The energy to part the interface into two relaxed slabs, with the film still strained.", "shortest_distance_across_A": "The shortest distance between an atom of the substrate and one of the film.", "interface_dipole_eV": "How far joining raises the film's levels against the substrate's, from where a common vacuum level puts them.", "standard_errors": "Rough allowances for tied endings, a field in a slab, charge in r²SCAN's bands or a semimetal's gap on the k-mesh. They aren't statistical, and leave out the method's own error."}, "search": ["the learned potential PET-MAD, with D3's dispersion, relaxed 32 placings, and has a work of separation of 0.51 J/m² for this one", "InSbS₃ ends, before relaxing and in one cell of its face, in S, Sb at 0.8 Å, S at 1.2 Å, In at 2.2 Å", "Rb₂PtC₂ ends, before relaxing and in one cell of its face, in Rb, PtC₂ at 1.5 Å"], "other_endings": [], "bonding": "shortest distance across 3.33 Å (Rb–S, the film's atom first); contacts within 1.17 times their covalent radii and 0.7 Å of both atoms' shortest: Rb–S 4.2 per nm² at 3.33–3.53 Å, Rb–Sb 1.4 per nm² at 3.75–3.79 Å", "structure": {"cell_A": [[-7.654, 0.0, 0.0], [-3.827, -18.63, 0.0], [0.0, 0.0, 56.0]], "symbols": "S Sb S In S S In S Sb S S Sb S In S S In S Sb S S Sb S In S S In S Sb S S Sb S In S S In S Sb S S Sb S In S S In S Sb S S Sb S In S S In S Sb S S Sb S In S S In S Sb S S Sb S In S S In S Sb S S Sb S In S S In S Sb S S Sb S In S S In S Sb S S Sb S In S S In S Sb S S Sb S In S S In S Sb S Rb Pt C C Rb Rb Pt C C Rb Rb Pt C C Rb Rb Pt C C Rb Rb Pt C C Rb Rb Pt C C Rb Rb Pt C C Rb Rb Pt C C Rb Rb Pt C C Rb Rb Pt C C Rb Rb Pt C C Rb Rb Pt C C Rb Rb Pt C C Rb Rb Pt C C Rb Rb Pt C C Rb Rb Pt C C Rb Rb Pt C C Rb Rb Pt C C Rb Rb Pt C C Rb Rb Pt C C Rb Rb Pt C C Rb Rb Pt C C Rb Rb Pt C C Rb Rb Pt C C Rb Rb Pt C C Rb", "substrate_atoms": 120, "positions_from_the_learned_potential_A": [[-4.78, -1.67, 6.71], [-6.69, -0.2, 7.64], [-6.7, -4.79, 7.83], [-4.78, -3.35, 8.72], [-4.78, -7.86, 9.27], [-6.69, -1.54, 9.7], [-6.69, -6.02, 10.05], [-4.78, -4.6, 10.99], [-4.78, -9.09, 11.46], [-6.7, -7.54, 12.2], [-6.7, -2.89, 13.36], [-4.78, -4.42, 14.14], [-4.78, -9.28, 14.55], [-6.7, -1.4, 15.51], [-6.7, -6.14, 15.89], [-4.78, -3.18, 16.33], [-4.78, -7.91, 16.71], [-6.7, -0.03, 17.67], [-6.7, -4.9, 18.08], [-4.78, -6.43, 18.86], [-4.78, -1.77, 20.02], [-6.69, -0.19, 20.61], [-6.69, -4.66, 21.28], [-4.78, -3.24, 22.21], [-4.78, -7.65, 22.46], [-6.69, -1.36, 22.91], [-6.69, -5.92, 23.52], [-4.77, -4.46, 24.45], [-4.8, -9.14, 24.37], [-6.71, -7.61, 25.5], [-0.96, -1.67, 6.71], [-2.86, -0.2, 7.64], [-2.87, -4.79, 7.83], [-0.95, -3.35, 8.72], [-8.61, -7.86, 9.27], [-2.87, -1.54, 9.7], [-2.87, -6.02, 10.05], [-0.95, -4.6, 10.99], [-8.61, -9.09, 11.46], [-2.87, -7.54, 12.2], [-2.87, -2.89, 13.36], [-0.96, -4.42, 14.14], [-8.61, -9.28, 14.55], [-2.87, -1.4, 15.51], [-2.87, -6.14, 15.89], [-0.96, -3.18, 16.33], [-8.61, -7.91, 16.71], [-2.87, -0.03, 17.67], [-2.87, -4.9, 18.08], [-8.61, -6.43, 18.86], [-0.96, -1.77, 20.02], [-2.87, -0.19, 20.62], [-2.87, -4.66, 21.28], [-0.95, -3.25, 22.17], [-8.62, -7.68, 22.55], [-2.87, -1.36, 22.91], [-2.87, -5.92, 23.51], [-0.95, -4.44, 24.42], [-8.62, -9.03, 24.59], [-2.87, -7.61, 25.53], [-4.78, -10.98, 6.71], [-6.69, -9.52, 7.64], [-6.7, -14.11, 7.83], [-4.78, -12.67, 8.72], [-4.78, -17.18, 9.27], [-6.69, -10.86, 9.7], [-6.69, -15.34, 10.05], [-4.78, -13.92, 10.99], [-4.78, -18.41, 11.46], [-6.7, -16.86, 12.2], [-6.7, -12.2, 13.36], [-4.78, -13.73, 14.14], [-4.78, -18.6, 14.55], [-6.7, -10.71, 15.51], [-6.7, -15.45, 15.89], [-4.78, -12.49, 16.33], [-4.78, -17.23, 16.71], [-6.7, -9.35, 17.67], [-6.7, -14.21, 18.08], [-4.78, -15.74, 18.86], [-4.78, -11.09, 20.02], [-6.69, -9.51, 20.61], [-6.68, -13.97, 21.33], [-4.78, -12.54, 22.26], [-4.79, -17.02, 22.54], [-6.67, -10.66, 22.95], [-6.67, -15.29, 23.56], [-4.78, -13.83, 24.52], [-4.78, -18.46, 24.52], [-6.72, -17.06, 25.52], [-8.61, -10.98, 6.71], [-2.86, -9.52, 7.64], [-10.52, -14.11, 7.83], [-8.61, -12.67, 8.72], [-8.61, -17.18, 9.27], [-2.87, -10.86, 9.7], [-10.52, -15.34, 10.05], [-8.61, -13.92, 10.99], [-8.61, -18.41, 11.46], [-10.52, -16.86, 12.2], [-2.87, -12.2, 13.36], [-8.61, -13.73, 14.14], [-8.61, -18.6, 14.55], [-2.87, -10.71, 15.51], [-10.52, -15.45, 15.89], [-8.61, -12.49, 16.33], [-8.61, -17.23, 16.71], [-2.87, -9.35, 17.67], [-10.52, -14.21, 18.08], [-8.61, -15.74, 18.86], [-8.61, -11.09, 20.02], [-2.88, -9.51, 20.62], [-2.89, -13.97, 21.33], [-8.61, -12.58, 22.21], [-8.6, -16.98, 22.47], [-2.89, -10.67, 22.94], [-10.54, -15.28, 23.55], [-8.61, -13.81, 24.46], [-8.61, -18.47, 24.38], [-10.5, -17.04, 25.5], [-7.15, -18.28, 49.29], [-0.13, -0.25, 47.91], [-2.5, -2.56, 47.9], [-1.59, -1.67, 47.88], [-4.96, -1.22, 46.33], [-8.96, -16.28, 44.85], [-5.98, -17.13, 43.32], [-4.5, -0.84, 43.32], [-7.47, -18.53, 43.32], [-3.02, -3.09, 41.77], [-7.04, -18.16, 40.24], [-0.24, -0.37, 38.69], [-2.58, -2.7, 38.69], [-1.73, -1.76, 38.69], [-4.94, -1.23, 37.15], [-8.95, -16.3, 35.61], [-5.98, -17.13, 34.06], [-4.5, -0.84, 34.06], [-7.47, -18.53, 34.06], [-3.02, -3.07, 32.5], [-6.98, -18.11, 30.9], [-0.25, -0.35, 29.46], [-2.62, -2.68, 29.48], [-1.71, -1.78, 29.45], [-4.93, -1.24, 27.79], [-7.15, -3.37, 49.29], [-3.95, -3.98, 47.91], [-6.33, -6.28, 47.9], [-5.41, -5.4, 47.88], [-1.14, -4.95, 46.33], [-1.3, -1.37, 44.85], [-5.98, -2.23, 43.32], [-8.32, -4.57, 43.32], [-7.47, -3.63, 43.32], [-6.85, -6.82, 41.77], [-7.04, -3.26, 40.24], [-4.07, -4.09, 38.69], [-6.41, -6.43, 38.69], [-5.56, -5.49, 38.69], [-1.11, -4.95, 37.15], [-1.3, -1.39, 35.61], [-5.98, -2.23, 34.06], [-8.32, -4.57, 34.06], [-7.47, -3.63, 34.06], [-6.82, -6.81, 32.53], [-7.09, -3.28, 30.9], [-4.08, -4.09, 29.52], [-6.46, -6.39, 29.55], [-5.54, -5.52, 29.54], [-1.25, -5.11, 27.61], [-7.15, -10.82, 49.29], [-3.95, -11.43, 47.91], [-6.33, -13.74, 47.9], [-5.41, -12.85, 47.88], [-8.79, -12.4, 46.33], [-8.96, -8.83, 44.85], [-5.98, -9.68, 43.32], [-8.32, -12.02, 43.32], [-7.47, -11.08, 43.32], [-6.85, -14.27, 41.77], [-7.04, -10.71, 40.24], [-4.07, -11.55, 38.69], [-6.41, -13.88, 38.69], [-5.56, -12.94, 38.69], [-8.76, -12.41, 37.15], [-8.95, -8.84, 35.61], [-5.98, -9.68, 34.06], [-8.32, -12.02, 34.06], [-7.47, -11.08, 34.06], [-6.85, -14.28, 32.53], [-7.04, -10.74, 30.95], [-4.04, -11.58, 29.5], [-6.49, -13.81, 29.53], [-5.54, -12.96, 29.51], [-8.77, -12.46, 27.57], [-3.32, -7.1, 49.29], [-7.78, -7.7, 47.91], [-2.5, -10.01, 47.9], [-9.24, -9.12, 47.88], [-4.96, -8.67, 46.33], [-5.13, -5.1, 44.85], [-2.16, -5.96, 43.32], [-4.5, -8.29, 43.32], [-3.65, -7.35, 43.32], [-3.02, -10.54, 41.77], [-3.21, -6.98, 40.24], [-7.9, -7.82, 38.69], [-2.58, -10.16, 38.69], [-9.39, -9.21, 38.69], [-4.94, -8.68, 37.15], [-5.12, -5.12, 35.61], [-2.16, -5.96, 34.06], [-4.5, -8.29, 34.06], [-3.65, -7.35, 34.06], [-3.0, -10.53, 32.51], [-3.13, -6.93, 30.97], [-7.9, -7.82, 29.55], [-2.57, -10.19, 29.51], [-9.33, -9.27, 29.51], [-4.89, -8.62, 28.07], [-3.32, -14.55, 49.29], [-7.78, -15.15, 47.91], [-10.16, -17.46, 47.9], [-9.24, -16.58, 47.88], [-4.96, -16.12, 46.33], [-5.13, -12.55, 44.85], [-9.81, -13.41, 43.32], [-4.5, -15.75, 43.32], [-3.65, -14.8, 43.32], [-10.68, -18.0, 41.77], [-3.21, -14.43, 40.24], [-7.9, -15.27, 38.69], [-10.24, -17.61, 38.69], [-9.39, -16.67, 38.69], [-4.94, -16.13, 37.15], [-5.12, -12.57, 35.61], [-9.81, -13.41, 34.06], [-4.5, -15.75, 34.06], [-3.65, -14.8, 34.06], [-10.67, -18.01, 32.49], [-3.17, -14.4, 30.98], [-7.94, -15.22, 29.53], [-10.28, -17.57, 29.49], [-9.38, -16.67, 29.51], [-4.79, -15.72, 27.8]], "relaxed_positions_A": [[-4.78, -1.67, 6.71], [-6.69, -0.2, 7.64], [-6.7, -4.79, 7.83], [-4.78, -3.35, 8.72], [-4.78, -7.86, 9.27], [-6.69, -1.54, 9.7], [-6.69, -6.02, 10.05], [-4.78, -4.6, 10.99], [-4.78, -9.09, 11.46], [-6.7, -7.54, 12.2], [-6.7, -2.89, 13.36], [-4.78, -4.42, 14.14], [-4.78, -9.28, 14.55], [-6.7, -1.4, 15.51], [-6.7, -6.14, 15.89], [-4.78, -3.18, 16.33], [-4.78, -7.91, 16.71], [-6.7, -0.03, 17.67], [-6.7, -4.9, 18.08], [-4.78, -6.43, 18.86], [-4.78, -1.77, 20.02], [-6.7, -0.2, 20.69], [-6.7, -4.69, 21.26], [-4.78, -3.26, 22.19], [-4.78, -7.7, 22.48], [-6.69, -1.41, 22.94], [-6.69, -5.93, 23.52], [-4.78, -4.47, 24.43], [-4.81, -9.14, 24.44], [-6.69, -7.61, 25.53], [-0.96, -1.67, 6.71], [-2.86, -0.2, 7.64], [-2.87, -4.79, 7.83], [-0.95, -3.35, 8.72], [-8.61, -7.86, 9.27], [-2.87, -1.54, 9.7], [-2.87, -6.02, 10.05], [-0.95, -4.6, 10.99], [-8.61, -9.09, 11.46], [-2.87, -7.54, 12.2], [-2.87, -2.89, 13.36], [-0.96, -4.42, 14.14], [-8.61, -9.28, 14.55], [-2.87, -1.4, 15.51], [-2.87, -6.14, 15.89], [-0.96, -3.18, 16.33], [-8.61, -7.91, 16.71], [-2.87, -0.03, 17.67], [-2.87, -4.9, 18.08], [-8.61, -6.43, 18.86], [-0.96, -1.77, 20.02], [-2.87, -0.19, 20.69], [-2.87, -4.68, 21.26], [-0.96, -3.26, 22.16], [-8.62, -7.72, 22.57], [-2.87, -1.41, 22.95], [-2.87, -5.93, 23.52], [-0.95, -4.45, 24.41], [-8.63, -9.02, 24.66], [-2.88, -7.59, 25.54], [-4.78, -10.98, 6.71], [-6.69, -9.52, 7.64], [-6.7, -14.11, 7.83], [-4.78, -12.67, 8.72], [-4.78, -17.18, 9.27], [-6.69, -10.86, 9.7], [-6.69, -15.34, 10.05], [-4.78, -13.92, 10.99], [-4.78, -18.41, 11.46], [-6.7, -16.86, 12.2], [-6.7, -12.2, 13.36], [-4.78, -13.73, 14.14], [-4.78, -18.6, 14.55], [-6.7, -10.71, 15.51], [-6.7, -15.45, 15.89], [-4.78, -12.49, 16.33], [-4.78, -17.23, 16.71], [-6.7, -9.35, 17.67], [-6.7, -14.21, 18.08], [-4.78, -15.74, 18.86], [-4.78, -11.09, 20.02], [-6.69, -9.52, 20.69], [-6.68, -14.0, 21.3], [-4.78, -12.56, 22.23], [-4.79, -17.05, 22.55], [-6.67, -10.71, 22.97], [-6.68, -15.27, 23.55], [-4.78, -13.82, 24.48], [-4.78, -18.44, 24.59], [-6.71, -17.01, 25.54], [-8.61, -10.98, 6.71], [-2.86, -9.52, 7.64], [-10.52, -14.11, 7.83], [-8.61, -12.67, 8.72], [-8.61, -17.18, 9.27], [-2.87, -10.86, 9.7], [-10.52, -15.34, 10.05], [-8.61, -13.92, 10.99], [-8.61, -18.41, 11.46], [-10.52, -16.86, 12.2], [-2.87, -12.2, 13.36], [-8.61, -13.73, 14.14], [-8.61, -18.6, 14.55], [-2.87, -10.71, 15.51], [-10.52, -15.45, 15.89], [-8.61, -12.49, 16.33], [-8.61, -17.23, 16.71], [-2.87, -9.35, 17.67], [-10.52, -14.21, 18.08], [-8.61, -15.74, 18.86], [-8.61, -11.09, 20.02], [-2.87, -9.52, 20.7], [-2.88, -14.0, 21.29], [-8.61, -12.59, 22.19], [-8.6, -17.02, 22.49], [-2.89, -10.72, 22.97], [-10.54, -15.28, 23.53], [-8.61, -13.81, 24.44], [-8.6, -18.45, 24.45], [-10.5, -17.0, 25.51], [-7.15, -18.27, 49.29], [-0.13, -0.24, 47.91], [-2.5, -2.55, 47.89], [-1.59, -1.66, 47.88], [-4.96, -1.21, 46.33], [-8.96, -16.27, 44.84], [-5.99, -17.13, 43.31], [-4.5, -0.83, 43.31], [-7.48, -18.52, 43.31], [-3.03, -3.08, 41.77], [-7.04, -18.15, 40.23], [-0.25, -0.36, 38.69], [-2.58, -2.7, 38.68], [-1.74, -1.75, 38.69], [-4.94, -1.22, 37.14], [-8.95, -16.29, 35.6], [-5.99, -17.13, 34.06], [-4.5, -0.83, 34.06], [-7.48, -18.52, 34.06], [-3.01, -3.05, 32.52], [-7.0, -18.11, 30.95], [-0.28, -0.37, 29.4], [-2.63, -2.71, 29.43], [-1.73, -1.8, 29.39], [-4.91, -1.2, 27.93], [-7.15, -3.36, 49.29], [-3.96, -3.97, 47.91], [-6.33, -6.27, 47.89], [-5.42, -5.39, 47.88], [-1.14, -4.94, 46.33], [-1.31, -1.36, 44.84], [-5.99, -2.22, 43.31], [-8.33, -4.56, 43.31], [-7.48, -3.62, 43.31], [-6.85, -6.81, 41.77], [-7.04, -3.25, 40.23], [-4.07, -4.09, 38.69], [-6.41, -6.42, 38.68], [-5.56, -5.48, 38.69], [-1.11, -4.95, 37.14], [-1.3, -1.38, 35.6], [-5.99, -2.22, 34.06], [-8.33, -4.56, 34.06], [-7.48, -3.62, 34.06], [-6.81, -6.79, 32.55], [-7.09, -3.28, 30.96], [-4.09, -4.12, 29.47], [-6.5, -6.39, 29.5], [-5.56, -5.52, 29.49], [-1.15, -5.0, 27.74], [-7.15, -10.82, 49.29], [-3.96, -11.42, 47.91], [-6.33, -13.73, 47.89], [-5.42, -12.84, 47.88], [-8.79, -12.39, 46.33], [-8.96, -8.82, 44.84], [-5.99, -9.67, 43.31], [-8.33, -12.01, 43.31], [-7.48, -11.07, 43.31], [-6.85, -14.26, 41.77], [-7.04, -10.7, 40.23], [-4.07, -11.54, 38.69], [-6.41, -13.87, 38.68], [-5.56, -12.93, 38.69], [-8.77, -12.4, 37.14], [-8.95, -8.84, 35.6], [-5.99, -9.67, 34.06], [-8.33, -12.01, 34.06], [-7.48, -11.07, 34.06], [-6.83, -14.25, 32.54], [-7.08, -10.76, 30.98], [-4.07, -11.6, 29.44], [-6.52, -13.83, 29.48], [-5.57, -12.97, 29.46], [-8.73, -12.43, 27.69], [-3.33, -7.09, 49.29], [-7.78, -7.69, 47.91], [-2.5, -10.0, 47.89], [-9.24, -9.11, 47.88], [-4.96, -8.66, 46.33], [-5.13, -5.09, 44.84], [-2.16, -5.95, 43.31], [-4.5, -8.28, 43.31], [-3.65, -7.34, 43.31], [-3.03, -10.53, 41.77], [-3.21, -6.97, 40.23], [-7.9, -7.81, 38.69], [-2.58, -10.15, 38.68], [-9.39, -9.21, 38.69], [-4.94, -8.67, 37.14], [-5.13, -5.11, 35.6], [-2.16, -5.95, 34.06], [-4.5, -8.28, 34.06], [-3.65, -7.34, 34.06], [-3.0, -10.51, 32.52], [-3.13, -6.93, 31.02], [-7.94, -7.84, 29.48], [-2.59, -10.21, 29.44], [-9.35, -9.29, 29.43], [-4.83, -8.53, 28.18], [-3.33, -14.54, 49.29], [-7.78, -15.15, 47.91], [-10.16, -17.45, 47.89], [-9.24, -16.57, 47.88], [-4.96, -16.11, 46.33], [-5.13, -12.54, 44.84], [-9.81, -13.4, 43.31], [-4.5, -15.74, 43.31], [-3.65, -14.79, 43.31], [-10.68, -17.99, 41.77], [-3.21, -14.42, 40.23], [-7.9, -15.26, 38.69], [-10.24, -17.6, 38.68], [-9.39, -16.66, 38.69], [-4.94, -16.12, 37.14], [-5.13, -12.56, 35.6], [-9.81, -13.4, 34.06], [-4.5, -15.74, 34.06], [-3.65, -14.79, 34.06], [-10.65, -17.98, 32.5], [-3.18, -14.4, 31.03], [-7.96, -15.25, 29.47], [-10.32, -17.58, 29.44], [-9.4, -16.69, 29.45], [-4.73, -15.71, 27.93]], "largest_force_eV_per_A": 0.027}, "notes_on_the_results": {"warnings": ["The slab of Rb₂PtC₂ carries a field, by which its levels are put 0.15 eV higher at the interface than in its middle. The values are less sure for that.", "In r²SCAN's narrower gaps the two crystals' bands overlap, so charge that passes between them may make the offsets too small."]}, "run_times": ["structure search with the learned potential PET-MAD and D3 (245 atoms): 544 s on 16 vCPUs (AMD EPYC).", "r²SCAN+rVV10 potentials and edges of a bulk crystal in our DFT code, 2 runs (5 to 20 atoms): 4 to 7 s each on 16 vCPUs (AMD EPYC, Intel Xeon).", "HSE06 band edges of a bulk crystal in our DFT code, 2 runs (5 to 20 atoms): 6 to 15 s each on 16 vCPUs (AMD EPYC).", "r²SCAN+rVV10 relaxation of a slab in our DFT code, 3 runs (120 to 245 atoms): 129 to 2,757 s each on 16 vCPUs (Intel Xeon).", "r²SCAN+rVV10 single point of a slab in our DFT code (245 atoms): 535 s on 60 vCPUs (Intel Xeon).", "r²SCAN+rVV10 single point of a slab in our DFT code, 2 runs (120 to 125 atoms): 118 to 306 s each on 16 vCPUs (AMD EPYC, Intel Xeon)."]}